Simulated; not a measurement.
{"material": "P6₃/mmc Ti₂AlN(10-10) on P3₁21 Te(10-10)", "family": "metals on semiconductors and insulators", "design": {"substrate": "Te", "film": "Ti2AlN", "fit": 1}, "method": "Our DFT code. r²SCAN+rVV10 with PAW at 480 eV and a dipole correction, on two stoichiometric slabs that meet at one interface, in vacuum. A metal's slab is about 12 Å thick, and another's about 18 to 22 Å, or less in the densest crystals. The learned potential PET-MAD, with D3, thins the strained film, relaxes each slab's far face, and searches the placings of a few stored endings. It moves a magnetic metal, and some other magnets, only as a whole, and those thin as a usual metal does. For up to three pairs of endings, DFT then relaxes up to 6 Å on each side of the interface, with the rest of the film rigid, and the same atoms of each slab alone. The values are those of the pair with the highest work of separation less the cost of its two cuts, which is the potential's less what the bare slabs gain in DFT. Band edges are the unstrained bulk crystals' in HSE06, plus spin–orbit shifts from r²SCAN in VASP where an element is as heavy as Cu (in a magnet, only with Se, Br, Te or I). They are lined up by the atoms' potentials in each slab's middle, and followed to the interface along any field there. Where a metal's carriers enter r²SCAN's own bands, they are read just behind the relaxed atoms. The crystals were relaxed once beforehand in VASP's r²SCAN+rVV10, and PET-MAD ranked their faces.", "check_against_measurements": {"summary": "The barriers were compared with published measurements on 249 pairs, whatever face was measured and with a pair's two barriers related by its measured gap, and were 0.45 eV off for electrons and 0.53 for holes (root mean square), with the largest misses on wide gaps. Their differences between two substrates under one metal beat predicting none, though for electrons only narrowly without the gaps of over 5 eV, but those between two metals on one substrate didn't: they were 0.44 eV off against 0.38, though 70% of those measured at 0.2 eV or more had the right sign. The works were compared with those of 62 pairs, mostly from liquid drops on ceramics or glass and then raised by 28% (the median by which the solid metals' calculated surface energies exceed their liquids' measured surface tensions), and were 0.76 J/m² too high on average, most of all on nitrides, SiC and diamond, and their differences were worse than predicting none (1.04 against 0.54 J/m²). The dipole is unchecked. Where two metals' barriers were calculated to differ by 0.65 eV or more, the measured difference was typically a third of that, so a ranking of metals is the calculation's, and may not hold in real contacts. The 25 electron barriers that were calculated at 0.6 eV or less, with 1.5 eV or more for holes, were 0.5 eV too low on average. About a fifth of the library was added after this comparison: most of its magnets, ordered alloys and semimetals, every crystal of over 24 atoms, and those with Pr, Nd or a noble gas. Eleven electron barriers with those metals, seven of them Cr's, were then 0.77 eV off, or 0.43 without Cr on BN, which was 2.2 eV too low. Three more were stopped unfinished.", "properties": {"electron barrier": {"bar": "missed, with an error in a change of substrate of 0.63 eV, against a bar of 0.40 and 1.31 for predicting no change", "least_change_taken_as_resolved": "0.65 eV"}, "hole barrier": {"bar": "missed, with an error in a change of substrate of 0.80 eV, against a bar of 0.40 and 1.71 for predicting no change", "least_change_taken_as_resolved": "0.8 eV"}}, "failed": {"a barrier's change between two metals on one substrate": "an error of 0.44 eV, against a bar of 0.40 and 0.38 for predicting no change", "work of separation": "an error in a change of 1.04 J/m², against a bar of 0.45 and 0.54 for predicting no change"}}, "known_limit": "Against measurements of liquid metals on crystals with a gap, this method's works of separation did worse than predicting no change. They are those of ideal, clean faces, and can be many times the measured ones, above all on diamond, SiC and nitrides.", "no_result": "In the learned potential PET-MAD the two crystals' atoms mix at once, so the search found no abrupt interface.", "run_times": ["HSE06 band edges of a bulk crystal in our DFT code (3 atoms): 7 s on 16 vCPUs (AMD EPYC).", "r²SCAN+rVV10 potentials and edges of a bulk crystal in our DFT code (3 atoms): 4 s on 16 vCPUs (AMD EPYC)."]}